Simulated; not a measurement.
{"series": "On Ru(0001) with an adatom, one Ru atom takes 1 of an anionic ligand", "what_changes": "the ligand", "about": "These values are gathered from the members' own records, and the series may have further members that aren't given here. A pair of members is compared in the methods that have both. The methods disagree on it if two put it in opposite orders, each by more than any stated margin, and it's otherwise too close to tell if one is within that margin. Signs are counted likewise. A percentage is null where the mean size is within the margin. Agreement between methods doesn't show that they're right.", "quantities": [{"quantity": "the energy to take up the last ligand from its acid, in eV", "methods_and_checks": ["A model of a step in thermal atomic layer etching. Materials and reagents are varied systematically, so this pair needn't be a known or workable etch. Each value is the energy of its equation's right side less the left, so a large positive one is a very unfavourable step. What isn't in square brackets is a gas. Each gas is the one written molecule, though some would condense or form dimers, as those of Al and Ga do strongly. Plane-wave PAW DFT, with no zero-point terms. Learned potentials proposed the structures, r²SCAN+rVV10 converged them, and any other method is a single point on those. RPBE has no dispersion term, so can put a state that dispersion binds, as it does a large adsorbed molecule, far too high. This sort of step hasn't been checked against measurements on surfaces."], "members": [{"member": "HCOO", "note": "[surface] + HCOOH → [Ru with 1 HCOO] + 0.5 H₂. Its own record lists a doubt.", "r²SCAN+rVV10": -1.56, "rev-vdW-DF2": -1.38, "RPBE": -0.7}, {"member": "acac", "note": "[surface] + Hacac → [Ru with 1 acac] + 0.5 H₂. acac is acetylacetonate. Its own record lists a doubt.", "r²SCAN+rVV10": -1.86, "rev-vdW-DF2": -1.6, "RPBE": -0.65}, {"member": "hfac", "note": "[surface] + Hhfac → [Ru with 1 hfac] + 0.5 H₂. A ligand's carbon atoms bond to the terrace. The surface has reduced one hfac or more, by their Bader charges. hfac is hexafluoroacetylacetonate. Its own record lists a doubt.", "r²SCAN+rVV10": -2.18, "rev-vdW-DF2": -1.68}]}, {"quantity": "the energy for the atom to leave with its ligands, in eV", "methods_and_checks": ["A model of a step in thermal atomic layer etching. Materials and reagents are varied systematically, so this pair needn't be a known or workable etch. Each value is the energy of its equation's right side less the left, so a large positive one is a very unfavourable step. What isn't in square brackets is a gas. Each gas is the one written molecule, though some would condense or form dimers, as those of Al and Ga do strongly. Plane-wave PAW DFT, with no zero-point terms. Learned potentials proposed the structures, r²SCAN+rVV10 converged them, and any other method is a single point on those. RPBE has no dispersion term, so can put a state that dispersion binds, as it does a large adsorbed molecule, far too high. This sort of step hasn't been checked against measurements on surfaces."], "members": [{"member": "HCOO", "note": "[Ru with 1 HCOO] → [flat surface] + Ru(HCOO). Its own record lists a doubt.", "r²SCAN+rVV10": 5.45, "rev-vdW-DF2": 5.69, "RPBE": 4.22}, {"member": "acac", "note": "[Ru with 1 acac] → [flat surface] + Ru(acac). In r²SCAN+rVV10 another spin of Ru(acac) lies within 0.3 eV, which the other methods didn't calculate and may prefer. Its own record lists a doubt.", "r²SCAN+rVV10": 5.34, "rev-vdW-DF2": 5.11, "RPBE": 3.62}, {"member": "hfac", "note": "[Ru with 1 hfac] → [flat surface] + Ru(hfac). A ligand's carbon atoms bond to the terrace. The surface has reduced one hfac or more, by their Bader charges. In r²SCAN+rVV10 another spin of Ru(hfac) lies within 0.3 eV, which the other methods didn't calculate and may prefer. Its own record lists a doubt.", "r²SCAN+rVV10": 5.3, "rev-vdW-DF2": 4.86}]}, {"quantity": "the energy of the whole removal from this site, in eV", "methods_and_checks": ["A model of a step in thermal atomic layer etching. Materials and reagents are varied systematically, so this pair needn't be a known or workable etch. Each value is the energy of its equation's right side less the left, so a large positive one is a very unfavourable step. What isn't in square brackets is a gas. Each gas is the one written molecule, though some would condense or form dimers, as those of Al and Ga do strongly. Plane-wave PAW DFT, with no zero-point terms. Learned potentials proposed the structures, r²SCAN+rVV10 converged them, and any other method is a single point on those. RPBE has no dispersion term, so can put a state that dispersion binds, as it does a large adsorbed molecule, far too high. This sort of step hasn't been checked against measurements on surfaces."], "members": [{"member": "HCOO", "note": "[surface] + HCOOH → [flat surface] + Ru(HCOO) + 0.5 H₂. Its own record lists a doubt.", "r²SCAN+rVV10": 3.88, "rev-vdW-DF2": 4.31, "RPBE": 3.52}, {"member": "acac", "note": "[surface] + Hacac → [flat surface] + Ru(acac) + 0.5 H₂. In r²SCAN+rVV10 another spin of Ru(acac) lies within 0.3 eV, which the other methods didn't calculate and may prefer. Its own record lists a doubt.", "r²SCAN+rVV10": 3.48, "rev-vdW-DF2": 3.51, "RPBE": 2.97}, {"member": "hfac", "note": "[surface] + Hhfac → [flat surface] + Ru(hfac) + 0.5 H₂. In r²SCAN+rVV10 another spin of Ru(hfac) lies within 0.3 eV, which the other methods didn't calculate and may prefer. Its own record lists a doubt.", "r²SCAN+rVV10": 3.12, "rev-vdW-DF2": 3.18, "RPBE": 2.66}], "agreement": {"margin": 0.03, "all methods but RPBE": {"on_each_member's_sign": {"agree": 3, "disagree": 0}, "on_each_pair's_order": {"agree": 3, "disagree": 0}}, "all methods": {"on_each_member's_sign": {"agree": 3, "disagree": 0}, "on_each_pair's_order": {"agree": 3, "disagree": 0}}, "rev-vdW-DF2 against r²SCAN+rVV10": {"on_each_member's_sign": {"agree": 3, "disagree": 0}, "on_each_pair's_order": {"agree": 3, "disagree": 0}, "mean_difference": 0.173, "mean_absolute_difference_as_percent_of_the_mean_size": 5.0, "mean_absolute_difference_in_changes_between_members_as_percent_of_their_mean_size": 52.6}, "RPBE against r²SCAN+rVV10": {"on_each_member's_sign": {"agree": 3, "disagree": 0}, "on_each_pair's_order": {"agree": 3, "disagree": 0}, "mean_difference": -0.443, "mean_absolute_difference_as_percent_of_the_mean_size": 12.7, "mean_absolute_difference_in_changes_between_members_as_percent_of_their_mean_size": 19.7}}}, {"quantity": "the energy of the whole removal from the bulk crystal, in eV", "methods_and_checks": ["A model of a step in thermal atomic layer etching. Materials and reagents are varied systematically, so this pair needn't be a known or workable etch. Each value is the energy of its equation's right side less the left, so a large positive one is a very unfavourable step. What isn't in square brackets is a gas. Each gas is the one written molecule, though some would condense or form dimers, as those of Al and Ga do strongly. Plane-wave PAW DFT, with no zero-point terms. Learned potentials proposed the structures, r²SCAN+rVV10 converged them, and any other method is a single point on those. RPBE has no dispersion term, so can put a state that dispersion binds, as it does a large adsorbed molecule, far too high. This sort of step hasn't been checked against measurements on surfaces."], "members": [{"member": "HCOO", "note": "[Ru's share of the crystal] + HCOOH → Ru(HCOO) + 0.5 H₂. Its own record lists a doubt.", "r²SCAN+rVV10": 5.61, "rev-vdW-DF2": 6.04, "RPBE": 5.11}, {"member": "acac", "note": "[Ru's share of the crystal] + Hacac → Ru(acac) + 0.5 H₂. In r²SCAN+rVV10 another spin of Ru(acac) lies within 0.3 eV, which the other methods didn't calculate and may prefer. Its own record lists a doubt.", "r²SCAN+rVV10": 5.21, "rev-vdW-DF2": 5.24, "RPBE": 4.56}, {"member": "hfac", "note": "[Ru's share of the crystal] + Hhfac → Ru(hfac) + 0.5 H₂. In r²SCAN+rVV10 another spin of Ru(hfac) lies within 0.3 eV, which the other methods didn't calculate and may prefer. Its own record lists a doubt.", "r²SCAN+rVV10": 4.85, "rev-vdW-DF2": 4.91, "RPBE": 4.25}], "agreement": {"margin": 0.03, "all methods but RPBE": {"on_each_member's_sign": {"agree": 3, "disagree": 0}, "on_each_pair's_order": {"agree": 3, "disagree": 0}}, "all methods": {"on_each_member's_sign": {"agree": 3, "disagree": 0}, "on_each_pair's_order": {"agree": 3, "disagree": 0}}, "rev-vdW-DF2 against r²SCAN+rVV10": {"on_each_member's_sign": {"agree": 3, "disagree": 0}, "on_each_pair's_order": {"agree": 3, "disagree": 0}, "mean_difference": 0.173, "mean_absolute_difference_as_percent_of_the_mean_size": 3.3, "mean_absolute_difference_in_changes_between_members_as_percent_of_their_mean_size": 52.6}, "RPBE against r²SCAN+rVV10": {"on_each_member's_sign": {"agree": 3, "disagree": 0}, "on_each_pair's_order": {"agree": 3, "disagree": 0}, "mean_difference": -0.583, "mean_absolute_difference_as_percent_of_the_mean_size": 11.2, "mean_absolute_difference_in_changes_between_members_as_percent_of_their_mean_size": 19.7}}}]}